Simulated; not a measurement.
{"material": "P6₃/mmc MoTe₂(0001) on P-3m1 CaMg₂Bi₂(0001)", "family": "junctions of semiconductors and insulators", "design": {"substrate": "CaMg2Bi2", "film": "MoTe2", "fit": 1}, "method": "One abrupt interface between two stoichiometric slabs in vacuum, at 0 K, with the film strained to the substrate. Indices are on the axes of each space group's standard setting. Each crystal was relaxed beforehand in r²SCAN+rVV10 in VASP. The learned potential PET-MAD ranked its faces and endings, and with D3 chose the arrangement, and but for magnetic metals and some other magnets set the film's thinning and inner displacements and each slab's far face, which DFT holds as they are. r²SCAN+rVV10 in our DFT code (PAW, 480 eV, dipole correction) relaxed up to 6 Å on each side of the interface, and the same atoms of each slab alone, for up to three pairs of endings. The values are those of the pair with the highest work of separation less the cost of its two cuts, which is the potential's. Band edges are those of the unstrained bulk crystals in HSE06, plus any spin–orbit shift, lined up by the atoms' potentials in each slab's middle, and followed to the interface along any field there. The spin–orbit shifts of CaMg₂Bi₂ are HSE06's own, on that build. They're how far the whole zone's edges move, against the mean potential, when the coupling is turned on. The spin–orbit shifts of MoTe₂ are from r²SCAN in VASP.", "check_against_measurements": {"summary": "The valence offsets were compared with published measurements on 103 pairs, whatever face was measured, and the conduction offsets on 40, many of them derived from measured gaps. They were 0.91 and 0.93 eV off (root mean square). Half of the valence offsets were within 0.38 eV, but 19 missed by over 1 eV, and the worst by 3.9 eV. Sorted afterwards, those with a face that is said to be made neutral by a partly filled plane, or with a warning of a field, did no better than predicting no change, and those with a gap of over 6 eV were about 1.2 eV off. The work and the dipole are unchecked. About a fifth of the library was added after this comparison: most of its magnets, ordered alloys and semimetals, every crystal of over 24 atoms, and those with Pr, Nd or a noble gas.", "properties": {"valence offset": {"bar": "missed, with a mean error in a change of 0.92 eV, against a bar of 0.35 and 1.76 for predicting no change", "least_change_taken_as_resolved": "0.95 eV"}, "conduction offset": {"bar": "missed, with a mean error in a change of 0.70 eV, against a bar of 0.35 and 1.42 for predicting no change", "least_change_taken_as_resolved": "0.95 eV"}}}, "warnings": ["Nothing tests how far the two crystals would react in time, or whether this interface could be grown. Other faces, endings or oxygen contents can give very different values."], "caution": "Some of these results are doubtful; see the notes after them.", "substrate": {"formula": "CaMg2Bi2", "space_group": "P-3m1", "lattice_lengths_A": [4.734, 4.734, 7.651], "face": "(0001)", "cells_in_the_ending": 1, "outer_planes_before_relaxing": "Mg, Bi at 1.0 Å, Ca at 2.8 Å", "on_the_relaxed_bare_face": "each element's outermost atom lies at a depth of 0.0 Å for Mg, 0.6 Å for Bi and 2.6 Å for Ca", "hse06_gap_eV": 0.5, "r2scan_rvv10_gap_without_spin_orbit_coupling_eV": 1.05, "spin_orbit_coupling_included": true, "bare_ionisation_energy_eV": 3.22, "bare_electron_affinity_eV": 2.72}, "film": {"formula": "MoTe2", "space_group": "P6_3/mmc", "lattice_lengths_A": [3.546, 3.546, 14.239], "face": "(0001)", "cells_in_the_ending": 1, "outer_planes_before_relaxing": "Te, Mo at 1.8 Å", "on_the_relaxed_bare_face": "each element's outermost atom lies at a depth of 0.0 Å for Te and 1.8 Å for Mo", "note": "The lattice lengths are the unstrained crystal's, and the bare levels the strained film's.", "hse06_gap_eV": 1.19, "r2scan_rvv10_gap_without_spin_orbit_coupling_eV": 0.9, "spin_orbit_coupling_included": true, "bare_ionisation_energy_eV": 5.16, "bare_electron_affinity_eV": 3.97}, "fit": "7 cells of MoTe₂(0001) on 4 of CaMg₂Bi₂(0001), with [1-540] along [11-20], in 77.6 Å² and 144 atoms; the film is strained by +0.9% and +0.9% in the plane and −0.6% along its normal", "values": {"valence_offset_eV": null, "conduction_offset_eV": null, "work_of_separation_J_per_m2": 0.38, "shortest_distance_across_A": 3.07, "interface_dipole_eV": null, "alignment": null}, "standard_errors": {"valence_offset_eV": null, "conduction_offset_eV": null, "interface_dipole_eV": null}, "definitions": {"valence_offset_eV": "The film's valence edge less the substrate's.", "conduction_offset_eV": "The film's conduction edge less the substrate's.", "work_of_separation_J_per_m2": "The energy to part the interface into two relaxed slabs, with the film still strained.", "shortest_distance_across_A": "The shortest distance between an atom of the substrate and one of the film.", "interface_dipole_eV": "How far joining raises the film's levels against the substrate's, from where a common vacuum level puts them.", "standard_errors": "Rough allowances for tied endings, a field in a slab, charge in r²SCAN's bands or a semimetal's gap on the k-mesh. They aren't statistical, and leave out the method's own error."}, "search": ["the learned potential PET-MAD, with D3's dispersion, relaxed 32 placings, and has a work of separation of 0.51 J/m² for this one", "CaMg₂Bi₂ ends, before relaxing and in one cell of its face, in Mg, Bi at 1.0 Å, Ca at 2.8 Å", "MoTe₂ ends, before relaxing and in one cell of its face, in Te, Mo at 1.8 Å"], "other_endings": [], "bonding": "shortest distance across 3.07 Å (Te–Mg, the film's atom first); contacts within 1.17 times their covalent radii and 0.7 Å of both atoms' shortest: Te–Mg 3.9 per nm² at 3.07–3.14 Å", "structure": {"cell_A": [[9.468, 0.0, 0.0], [-4.734, 8.2, 0.0], [0.0, 0.0, 61.44]], "symbols": "Mg Bi Ca Bi Mg Mg Bi Ca Bi Mg Mg Bi Ca Bi Mg Mg Bi Ca Bi Mg Mg Bi Ca Bi Mg Mg Bi Ca Bi Mg Mg Bi Ca Bi Mg Mg Bi Ca Bi Mg Mg Bi Ca Bi Mg Mg Bi Ca Bi Mg Mg Bi Ca Bi Mg Mg Bi Ca Bi Mg Te Mo Te Te Mo Te Te Mo Te Te Mo Te Te Mo Te Te Mo Te Te Mo Te Te Mo Te Te Mo Te Te Mo Te Te Mo Te Te Mo Te Te Mo Te Te Mo Te Te Mo Te Te Mo Te Te Mo Te Te Mo Te Te Mo Te Te Mo Te Te Mo Te Te Mo Te Te Mo Te Te Mo Te Te Mo Te Te Mo Te Te Mo Te Te Mo Te", "substrate_atoms": 60, "positions_from_the_learned_potential_A": [[2.37, 1.37, 6.62], [0.0, 2.74, 7.24], [0.0, 0.0, 9.21], [2.37, 1.37, 11.07], [0.0, 2.73, 12.06], [2.37, 1.37, 14.03], [0.0, 2.73, 15.03], [0.0, 0.0, 16.87], [2.37, 1.37, 18.72], [0.0, 2.73, 19.71], [2.37, 1.37, 21.68], [0.0, 2.73, 22.66], [4.73, 8.2, 24.55], [2.36, 1.38, 26.35], [-0.03, 2.68, 27.24], [-0.0, 5.47, 6.62], [-2.37, 6.84, 7.24], [-2.36, 4.1, 9.21], [0.0, 5.47, 11.07], [-2.37, 6.83, 12.06], [0.0, 5.47, 14.03], [-2.37, 6.83, 15.03], [-2.37, 4.1, 16.87], [0.0, 5.47, 18.72], [-2.37, 6.83, 19.71], [0.0, 5.47, 21.68], [-2.37, 6.83, 22.66], [-2.35, 4.08, 24.54], [0.0, 5.46, 26.38], [-2.39, 6.87, 27.24], [7.1, 1.37, 6.62], [4.73, 2.74, 7.24], [4.74, 0.0, 9.21], [7.1, 1.37, 11.07], [4.73, 2.73, 12.06], [7.1, 1.37, 14.03], [4.73, 2.73, 15.03], [4.73, 0.0, 16.87], [7.1, 1.37, 18.72], [4.73, 2.73, 19.71], [7.1, 1.37, 21.68], [4.73, 2.73, 22.66], [-0.01, 8.19, 24.54], [7.07, 1.35, 26.36], [4.72, 2.74, 27.25], [4.73, 5.47, 6.62], [2.37, 6.84, 7.24], [2.37, 4.1, 9.21], [4.73, 5.47, 11.07], [2.37, 6.83, 12.06], [4.73, 5.47, 14.03], [2.37, 6.83, 15.03], [2.37, 4.1, 16.87], [4.73, 5.47, 18.72], [2.37, 6.83, 19.71], [4.73, 5.47, 21.68], [2.37, 6.84, 22.66], [2.37, 4.1, 24.54], [4.76, 5.45, 26.34], [2.41, 6.81, 27.24], [4.79, 2.57, 54.82], [5.47, 0.62, 53.04], [4.79, 2.57, 51.26], [5.47, 0.62, 47.86], [4.79, 2.58, 46.08], [5.47, 0.62, 44.29], [4.78, 2.57, 40.79], [5.46, 0.61, 39.0], [4.78, 2.57, 37.22], [5.46, 0.63, 33.75], [4.78, 2.58, 31.97], [5.43, 0.62, 30.16], [2.09, 4.91, 54.82], [2.76, 2.96, 53.04], [2.08, 4.91, 51.26], [2.76, 2.96, 47.86], [2.09, 4.92, 46.08], [2.76, 2.97, 44.29], [2.08, 4.91, 40.79], [2.75, 2.96, 39.0], [2.08, 4.91, 37.22], [2.75, 2.97, 33.75], [2.07, 4.92, 31.97], [2.77, 3.0, 30.17], [1.41, 1.4, 54.82], [-2.65, 7.65, 53.04], [1.41, 1.4, 51.26], [-2.65, 7.65, 47.86], [1.41, 1.41, 46.08], [-2.65, 7.65, 44.29], [1.4, 1.39, 40.79], [-2.66, 7.64, 39.0], [1.4, 1.4, 37.22], [-2.67, 7.65, 33.73], [1.42, 1.41, 31.94], [-2.65, 7.63, 30.18], [-0.62, 7.25, 54.82], [0.05, 5.3, 53.04], [-0.62, 7.25, 51.26], [0.06, 5.31, 47.86], [-0.62, 7.26, 46.08], [0.06, 5.31, 44.29], [-0.63, 7.25, 40.79], [0.05, 5.3, 39.0], [-0.63, 7.25, 37.22], [0.04, 5.31, 33.75], [-0.62, 7.26, 31.97], [0.05, 5.3, 30.21], [-1.29, 3.74, 54.82], [-0.62, 1.79, 53.04], [-1.3, 3.74, 51.26], [-0.62, 1.79, 47.86], [-1.3, 3.75, 46.08], [-0.62, 1.8, 44.29], [-1.3, 3.74, 40.79], [-0.63, 1.79, 39.0], [-1.3, 3.74, 37.22], [-0.62, 1.8, 33.73], [-1.31, 3.75, 31.97], [-0.61, 1.82, 30.17], [7.5, 0.22, 54.82], [3.44, 6.47, 53.04], [7.49, 0.22, 51.26], [3.44, 6.48, 47.86], [7.5, 0.23, 46.08], [3.44, 6.48, 44.29], [7.49, 0.22, 40.79], [3.43, 6.47, 39.0], [7.49, 0.23, 37.22], [3.43, 6.5, 33.73], [7.47, 0.26, 31.95], [3.39, 6.5, 30.18], [5.47, 6.08, 54.82], [6.14, 4.13, 53.04], [5.47, 6.08, 51.26], [6.14, 4.14, 47.86], [5.47, 6.09, 46.08], [6.14, 4.14, 44.29], [5.46, 6.08, 40.79], [6.13, 4.13, 39.0], [5.46, 6.08, 37.22], [6.12, 4.15, 33.74], [5.44, 6.07, 31.94], [6.14, 4.12, 30.16]], "relaxed_positions_A": [[2.37, 1.37, 6.62], [0.0, 2.74, 7.24], [0.0, 0.0, 9.21], [2.37, 1.37, 11.07], [0.0, 2.73, 12.06], [2.37, 1.37, 14.03], [0.0, 2.73, 15.03], [0.0, 0.0, 16.87], [2.37, 1.37, 18.72], [0.0, 2.73, 19.71], [2.37, 1.37, 21.68], [0.0, 2.73, 22.67], [4.73, 8.19, 24.52], [2.36, 1.39, 26.39], [-0.04, 2.68, 27.22], [-0.0, 5.47, 6.62], [-2.37, 6.84, 7.24], [-2.36, 4.1, 9.21], [0.0, 5.47, 11.07], [-2.37, 6.83, 12.06], [0.0, 5.47, 14.03], [-2.37, 6.83, 15.03], [-2.37, 4.1, 16.87], [0.0, 5.47, 18.72], [-2.37, 6.83, 19.71], [0.0, 5.47, 21.68], [-2.37, 6.83, 22.67], [-2.35, 4.08, 24.51], [-0.0, 5.45, 26.44], [-2.37, 6.88, 27.23], [7.1, 1.37, 6.62], [4.73, 2.74, 7.24], [4.74, 0.0, 9.21], [7.1, 1.37, 11.07], [4.73, 2.73, 12.06], [7.1, 1.37, 14.03], [4.73, 2.73, 15.03], [4.73, 0.0, 16.87], [7.1, 1.37, 18.72], [4.73, 2.73, 19.71], [7.1, 1.37, 21.68], [4.73, 2.73, 22.67], [-0.01, 8.19, 24.51], [7.06, 1.33, 26.4], [4.72, 2.74, 27.22], [4.73, 5.47, 6.62], [2.37, 6.84, 7.24], [2.37, 4.1, 9.21], [4.73, 5.47, 11.07], [2.37, 6.83, 12.06], [4.73, 5.47, 14.03], [2.37, 6.83, 15.03], [2.37, 4.1, 16.87], [4.73, 5.47, 18.72], [2.37, 6.83, 19.71], [4.73, 5.47, 21.68], [2.37, 6.83, 22.67], [2.37, 4.11, 24.51], [4.77, 5.45, 26.38], [2.42, 6.8, 27.22], [4.79, 2.59, 54.84], [5.46, 0.64, 53.07], [4.79, 2.59, 51.28], [5.47, 0.64, 47.89], [4.79, 2.6, 46.1], [5.47, 0.65, 44.32], [4.78, 2.59, 40.81], [5.46, 0.64, 39.03], [4.78, 2.59, 37.24], [5.46, 0.62, 33.76], [4.78, 2.57, 31.98], [5.44, 0.61, 30.19], [2.09, 4.93, 54.84], [2.76, 2.98, 53.07], [2.08, 4.93, 51.28], [2.76, 2.98, 47.89], [2.09, 4.94, 46.1], [2.76, 2.99, 44.32], [2.08, 4.93, 40.81], [2.75, 2.98, 39.03], [2.08, 4.93, 37.24], [2.76, 2.96, 33.76], [2.07, 4.92, 32.0], [2.76, 2.99, 30.19], [1.41, 1.42, 54.84], [-2.65, 7.67, 53.07], [1.41, 1.42, 51.28], [-2.65, 7.67, 47.89], [1.41, 1.43, 46.1], [-2.65, 7.67, 44.32], [1.4, 1.41, 40.81], [-2.66, 7.66, 39.03], [1.4, 1.42, 37.24], [-2.67, 7.64, 33.74], [1.42, 1.4, 31.95], [-2.65, 7.62, 30.19], [-0.62, 7.27, 54.84], [0.05, 5.32, 53.07], [-0.62, 7.27, 51.28], [0.06, 5.33, 47.89], [-0.62, 7.28, 46.1], [0.05, 5.33, 44.32], [-0.63, 7.27, 40.81], [0.05, 5.32, 39.03], [-0.63, 7.27, 37.24], [0.05, 5.3, 33.79], [-0.63, 7.25, 31.99], [0.05, 5.3, 30.24], [-1.3, 3.76, 54.84], [-0.62, 1.81, 53.07], [-1.3, 3.76, 51.28], [-0.62, 1.81, 47.89], [-1.3, 3.77, 46.1], [-0.62, 1.82, 44.32], [-1.3, 3.76, 40.81], [-0.63, 1.81, 39.03], [-1.3, 3.76, 37.24], [-0.61, 1.78, 33.74], [-1.3, 3.75, 31.99], [-0.6, 1.82, 30.19], [7.5, 0.24, 54.84], [3.44, 6.49, 53.07], [7.49, 0.24, 51.28], [3.44, 6.5, 47.89], [7.5, 0.25, 46.1], [3.44, 6.5, 44.32], [7.49, 0.24, 40.81], [3.43, 6.49, 39.03], [7.49, 0.25, 37.24], [3.43, 6.5, 33.74], [7.48, 0.25, 31.96], [3.39, 6.49, 30.19], [5.47, 6.1, 54.84], [6.14, 4.15, 53.07], [5.46, 6.1, 51.28], [6.14, 4.16, 47.89], [5.47, 6.11, 46.1], [6.14, 4.16, 44.32], [5.46, 6.1, 40.81], [6.13, 4.15, 39.03], [5.46, 6.1, 37.24], [6.13, 4.14, 33.76], [5.44, 6.07, 31.95], [6.14, 4.12, 30.19]], "largest_force_eV_per_A": 0.031}, "notes_on_the_results": {"warnings": ["The comparison with measurements had no search of the whole zone, and took every spin–orbit shift from r²SCAN, so it doesn't test how the edges of CaMg₂Bi₂ are found here."], "why_null": "Values of valence_offset_eV, conduction_offset_eV, interface_dipole_eV and alignment that aren't known to be sound are left out."}, "run_times": ["structure search with the learned potential PET-MAD and D3 (144 atoms): 76 s on 16 vCPUs (Intel Xeon).", "r²SCAN+rVV10 potentials and edges of a bulk crystal in our DFT code, 2 runs (5 to 6 atoms): 4 to 5 s each on 16 vCPUs (AMD EPYC).", "HSE06 band edges of a bulk crystal in our DFT code, 2 runs (5 to 6 atoms): 15 to 31 s each on 16 vCPUs (AMD EPYC, Intel Xeon).", "r²SCAN+rVV10 relaxation of a slab in our DFT code, 3 runs (60 to 144 atoms): 35 to 283 s each on 16 vCPUs (AMD EPYC, Intel Xeon).", "r²SCAN+rVV10 single point of a slab in our DFT code (144 atoms): 257 s on 60 vCPUs (AMD EPYC).", "r²SCAN+rVV10 single point of a slab in our DFT code, 2 runs (60 to 84 atoms): 58 to 238 s each on 16 vCPUs (AMD EPYC, Intel Xeon).", "HSE06 band edges of CaMg₂Bi₂, at listed points and over the zone, in our DFT code (5 atoms): 13 s on 16 vCPUs (AMD EPYC).", "HSE06 band edges of CaMg₂Bi₂ over the zone, without and with spin–orbit coupling, each started from r²SCAN, in our DFT code (5 atoms): 109 s on 16 vCPUs (Intel Xeon).", "HSE06 band edges of MoTe₂, at listed points and over the zone, in our DFT code (6 atoms): 16 s on 16 vCPUs (AMD EPYC)."]}